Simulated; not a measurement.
{"formula": "AuSbSe", "space_group": "C2/c", "property": "effective masses", "method": {"name": "r²SCAN+rVV10 without spin–orbit coupling or phonons, as the bare bands' conductivity masses, averaged over each edge's carriers at 300 K", "program": "The DFT code and BoltzTraP2 26.3.1"}, "notes": ["A carrier's mass is the harmonic mean over directions.", "The distance to the next band is the least at one k-point, among the states within 0.1 eV of the edge.", "Coordinates of k are in the reciprocal axes of the conventional cell.", "The remaining notes are on the crystal's structure and ground state.", "Without spin–orbit coupling, a narrow gap in r²SCAN+rVV10 of a compound of Sb, Te, Hg or Tl can be too wide as well as too narrow."], "caution": "Some of these results are doubtful; see the notes after them.", "values": {"electron_mass_mₑ": 0.23, "electron_masses_by_direction_mₑ": {"at 16° from the normal to the bc plane": 0.13, "along b": 0.32, "at 16° from c": 0.4}, "electron_density_of_states_mass_mₑ": 0.8, "effective_density_of_conduction_states_at_300_K_per_cm3": 1.8e+19, "conduction_bottom_at": "near k = (1, 0.36, 0)", "distance_to_the_next_conduction_band_eV": 0.34, "hole_mass_mₑ": 0.35, "hole_masses_by_direction_mₑ": {"at 7° from the normal to the ab plane": 0.17, "along b": 0.53, "at 7° from a": 1.1}, "hole_density_of_states_mass_mₑ": 0.71, "effective_density_of_valence_states_at_300_K_per_cm3": 1.5e+19, "valence_top_at": "near k = (0, 0.04, 0)", "distance_to_the_next_valence_band_eV": 0.51}, "structure": {"cell": {"a": 11.485, "b": 4.456, "c": 11.889, "beta": 104.67}, "sites": [["Au", "8f", 0.1322, 0.2176, 0.1316], ["Sb", "8f", 0.0358, 0.2174, 0.9016], ["Se", "8f", 0.2008, 0.1337, 0.3546]], "relaxed_in": "r²SCAN+rVV10", "starting_structure": "a guess, made by putting other elements into another crystal's structure, and relaxing or resizing it with learned potentials"}, "ground_state": {"method": "r²SCAN+rVV10", "program": "dft", "energy_above_hull_meV_per_atom": 1, "magnetic_order": "none"}, "notes_on_the_results": {"notes": ["The gap of these bands, 0.20 eV, is well under HSE06's with spin–orbit coupling, 0.41, so a light band's mass is probably too light.", "The remaining notes are on the crystal's structure and ground state.", "Learned potentials relaxed some other structures of this formula and put them higher, and DFT didn't calculate them, so one may still be lower."], "on_the_method": {"known_error": "These bands' gap is far from HSE06's, which our tests don't cover, and a light band's mass can then be off by a factor of two or more."}}, "run_times": {"this_property": ["r²SCAN+rVV10 single point with band energies, 6 runs (12 atoms, 96 k-points): from 22 s (bands at 256 k-points) to 33 s (bands at 320 k-points) on 16 vCPUs (AMD EPYC), summing to 2.7 min.", "r²SCAN+rVV10 single point with band energies (12 atoms, 96 k-points, bands at 2 k-points): 22 s on 4 vCPUs (AMD EPYC).", "BoltzTraP2, band interpolation and Boltzmann transport (12 atoms, 3 bands, 809 irreducible k-points): 22 s on 4 vCPUs (Intel Xeon).", "Together these used 47 vCPU-minutes."]}}